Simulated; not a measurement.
{"material": "R-3m KErTe₂(11-20) on Cc Cu₂SnS₃(010)", "family": "junctions of semiconductors and insulators", "design": {"substrate": "Cu2SnS3", "film": "KErTe2", "fit": 1}, "method": "One abrupt interface between two stoichiometric slabs in vacuum, at 0 K, with the film strained to the substrate. Indices are on the axes of each space group's standard setting. Each crystal was relaxed beforehand in r²SCAN+rVV10 in VASP. The learned potential PET-MAD ranked its faces and endings, and with D3 chose the arrangement, and but for magnetic metals and some other magnets set the film's thinning and inner displacements and each slab's far face, which DFT holds as they are. r²SCAN+rVV10 in our DFT code (PAW, 480 eV, dipole correction) relaxed up to 6 Å on each side of the interface, and the same atoms of each slab alone, for up to three pairs of endings. The values are those of the pair with the highest work of separation less the cost of its two cuts, which is the potential's less what the bare slabs gain in DFT. Band edges are those of the unstrained bulk crystals in HSE06, plus any spin–orbit shift from r²SCAN in VASP, lined up by the atoms' potentials in each slab's middle, and followed to the interface along any field there.", "check_against_measurements": {"summary": "The valence offsets were compared with published measurements on 103 pairs, whatever face was measured, and the conduction offsets on 40, many of them derived from measured gaps. They were 0.91 and 0.93 eV off (root mean square). Half of the valence offsets were within 0.38 eV, but 19 missed by over 1 eV, and the worst by 3.9 eV. Sorted afterwards, those with a face that is said to be made neutral by a partly filled plane, or with a warning of a field, did no better than predicting no change, and those with a gap of over 6 eV were about 1.2 eV off. The work and the dipole are unchecked. About a fifth of the library was added after this comparison: most of its magnets, ordered alloys and semimetals, every crystal of over 24 atoms, and those with Pr, Nd or a noble gas.", "properties": {"valence offset": {"bar": "missed, with a mean error in a change of 0.92 eV, against a bar of 0.35 and 1.76 for predicting no change", "least_change_taken_as_resolved": "0.95 eV"}, "conduction offset": {"bar": "missed, with a mean error in a change of 0.70 eV, against a bar of 0.35 and 1.42 for predicting no change", "least_change_taken_as_resolved": "0.95 eV"}}}, "known_limit": "Where our DFT code holds a lanthanide's 4f shell in the core, it uses pslibrary's PAW files with an added f projector. That projector was set by agreement with VASP, so a repeat in VASP isn't wholly independent. Our DFT code often warns that a k-mesh, which is shifted off Γ, lacks the crystal's symmetry. For 107 bulk crystals with that warning, the HSE06 gaps were within 0.1 eV of VASP's. Its effect on the slabs is untested.", "warnings": ["The 4f electrons of Er are held in the core, as for a trivalent atom, by pslibrary's PAW files with an added f projector that was set by agreement with VASP.", "Nothing tests how far the two crystals would react in time, or whether this interface could be grown. Other faces, endings or oxygen contents can give very different values."], "caution": "Some of these results are doubtful; see the notes after them.", "substrate": {"formula": "Cu2SnS3", "space_group": "Cc", "lattice_lengths_A": [6.613, 11.466, 6.634], "face": "(010)", "cells_in_the_ending": 1, "outer_planes_before_relaxing": "CuSnS₂, Cu₂S₂ at 1.9 Å", "on_the_relaxed_bare_face": "each element's outermost atom lies at a depth of 0.0 Å for S, 0.7 Å for Cu and 0.8 Å for Sn", "hse06_gap_eV": 0.6, "r2scan_rvv10_gap_without_spin_orbit_coupling_eV": 0.04, "spin_orbit_coupling_included": true, "bare_ionisation_energy_eV": 5.6, "bare_electron_affinity_eV": 5.0}, "film": {"formula": "KErTe2", "space_group": "R-3m", "lattice_lengths_A": [4.428, 4.428, 24.321], "face": "(11-20)", "cells_in_the_ending": 1, "outer_planes_before_relaxing": "KErTe₂, KErTe₂ at 2.2 Å", "on_the_relaxed_bare_face": "each element's outermost atom lies at a depth of 0.0 Å for K, 0.1 Å for Te and 0.7 Å for Er", "note": "The lattice lengths are the unstrained crystal's, and the bare levels the strained film's.", "hse06_gap_eV": 1.65, "r2scan_rvv10_gap_without_spin_orbit_coupling_eV": 1.6, "spin_orbit_coupling_included": true, "bare_ionisation_energy_eV": 4.67, "bare_electron_affinity_eV": 3.02}, "fit": "2 cells of KErTe₂(11-20) on 3 of Cu₂SnS₃(010), with [1-100] along [101], in 124.0 Å² and 216 atoms; the film is strained by +3.7% and −3.8% in the plane and −0.5% along its normal", "values": {"valence_offset_eV": -0.13, "conduction_offset_eV": 0.91, "work_of_separation_J_per_m2": 0.66, "shortest_distance_across_A": 2.7, "interface_dipole_eV": -1.06, "alignment": "between types I and II, as the two valence edges are nearly level"}, "standard_errors": {}, "definitions": {"valence_offset_eV": "The film's valence edge less the substrate's.", "conduction_offset_eV": "The film's conduction edge less the substrate's.", "work_of_separation_J_per_m2": "The energy to part the interface into two relaxed slabs, with the film still strained.", "shortest_distance_across_A": "The shortest distance between an atom of the substrate and one of the film.", "interface_dipole_eV": "How far joining raises the film's levels against the substrate's, from where a common vacuum level puts them."}, "search": ["the learned potential PET-MAD, with D3's dispersion, relaxed 32 placings of 2 pairs of endings, and has a work of separation of 0.71 J/m² for this one", "Cu₂SnS₃ ends, before relaxing and in one cell of its face, in CuSnS₂, Cu₂S₂ at 1.9 Å", "KErTe₂ ends, before relaxing and in one cell of its face, in KErTe₂, KErTe₂ at 2.2 Å", "the potential has no spin, and was given Y in place of Er"], "other_endings": ["in the same DFT with Cu₂SnS₃ ending in CuS, CuSnS₂ at 2.0 Å (the cut goes through a plane of Cu₂S₂, and leaves it partly filled, with CuS), which ranks 0.13 J/m² behind: valence offset +0.32 eV, conduction offset +1.37 eV, dipole −0.80 eV and work of separation 0.55 J/m², with a bare ionisation energy of 5.80 eV for Cu₂SnS₃ and Te–Cu nearest across (its joined cell's furthest atom, of S, moved 0.84 Å)"], "bonding": "shortest distance across 2.70 Å (Er–S, the film's atom first); contacts within 1.17 times their covalent radii and 0.7 Å of both atoms' shortest: Er–S 2.4 per nm² at 2.70–2.96 Å, Te–Sn 2.4 per nm² at 2.83–2.91 Å, K–S 3.2 per nm² at 2.93–3.59 Å, Er–Cu 0.8 per nm² at 3.07 Å, K–Cu 1.6 per nm² at 3.19–3.47 Å", "structure": {"cell_A": [[-4.388, 6.25, 0.0], [-15.45, -6.25, 0.0], [0.0, 0.0, 56.0]], "symbols": "Cu S S Sn S Cu Cu S Sn S S Cu Cu S S Sn S Cu Cu S Sn S S Cu Cu S S Sn S Cu Cu S Sn S S Cu Cu S S Sn S Cu Cu S Sn S S Cu Cu S S Sn S Cu Cu S Sn S S Cu Cu S S Sn S Cu Cu S Sn S S Cu Cu S S Sn S Cu Cu S Sn S S Cu Cu S S Sn S Cu Cu S Sn S S Cu Cu S S Sn S Cu Cu S Sn S S Cu Cu S S Sn S Cu Cu S Sn S S Cu Cu S S Sn S Cu Cu S Sn S S Cu Cu S S Sn S Cu Cu S Sn S S Cu K Er Te Te K Er Te Te K Er Te Te K Er Te Te K Er Te Te K Er Te Te K Er Te Te K Er Te Te K Er Te Te K Er Te Te K Er Te Te K Er Te Te K Er Te Te K Er Te Te K Er Te Te K Er Te Te K Er Te Te K Er Te Te", "substrate_atoms": 144, "positions_from_the_learned_potential_A": [[-6.26, 0.28, 7.99], [-6.45, 2.39, 7.31], [-4.36, -0.59, 7.25], [-8.5, 3.4, 7.93], [-5.55, 5.45, 9.22], [-7.73, -3.11, 9.26], [-9.97, -0.04, 9.25], [-9.98, 2.29, 9.45], [-6.54, -0.06, 11.13], [-6.63, 2.45, 11.18], [-4.25, -0.77, 11.24], [-8.84, 3.19, 11.23], [-9.94, 0.07, 13.14], [-9.74, 2.35, 13.18], [-5.52, 5.59, 13.24], [-12.03, 3.09, 13.27], [-4.44, -0.79, 14.94], [-8.75, 3.18, 15.05], [-13.17, 0.06, 15.08], [-6.64, 2.34, 15.2], [-3.22, -0.04, 16.87], [-9.94, 2.46, 16.9], [-5.32, 5.48, 16.96], [-5.52, 3.2, 17.0], [-6.64, 0.07, 18.87], [-6.44, 2.35, 18.91], [-4.44, -0.66, 18.97], [-8.72, 3.09, 19.0], [-5.52, 5.46, 20.67], [-7.67, -3.07, 20.79], [-9.87, 0.06, 20.82], [-9.94, 2.34, 20.93], [-6.53, -0.04, 22.6], [-6.63, 2.46, 22.63], [-4.24, -0.77, 22.69], [-8.83, 3.2, 22.73], [-9.9, 0.1, 24.56], [-9.73, 2.37, 24.6], [-5.51, 5.57, 24.71], [-12.01, 3.08, 24.7], [-4.44, -0.68, 26.5], [-8.73, 3.32, 26.44], [-13.15, 0.01, 26.42], [-6.75, 2.18, 26.49], [-3.41, 0.1, 28.6], [-9.83, 2.56, 28.27], [-5.56, 5.22, 28.38], [-5.19, 3.14, 27.7], [-15.1, -5.97, 7.99], [-15.29, -3.86, 7.31], [-17.59, -0.59, 7.25], [-17.34, -2.85, 7.93], [-14.39, -0.8, 9.22], [-5.5, 3.14, 9.26], [-3.36, -0.04, 9.25], [-3.37, 2.29, 9.45], [-19.76, -0.06, 11.13], [-15.47, -3.8, 11.18], [-17.47, -0.77, 11.24], [-17.68, -3.06, 11.23], [-3.33, 0.07, 13.14], [-3.13, 2.35, 13.18], [-14.36, -0.66, 13.24], [-5.42, 3.09, 13.27], [-17.67, -0.79, 14.94], [-17.59, -3.07, 15.05], [-6.56, 0.06, 15.08], [-15.47, -3.91, 15.2], [-16.45, -0.04, 16.87], [-3.33, 2.46, 16.9], [-14.16, -0.77, 16.96], [-14.36, -3.05, 17.0], [-15.47, -6.18, 18.87], [-15.27, -3.9, 18.91], [-17.66, -0.66, 18.97], [-17.56, -3.16, 19.0], [-14.36, -0.79, 20.67], [-5.45, 3.18, 20.79], [-3.25, 0.06, 20.82], [-3.33, 2.34, 20.93], [-19.75, -0.04, 22.6], [-15.47, -3.79, 22.63], [-17.47, -0.77, 22.69], [-17.67, -3.05, 22.73], [-3.34, 0.07, 24.64], [-3.08, 2.37, 24.67], [-14.42, -0.68, 24.64], [-5.38, 3.06, 24.71], [-17.63, -0.72, 26.58], [-17.62, -2.99, 26.6], [-6.65, -0.13, 26.67], [-15.51, -3.99, 26.68], [-16.22, 0.08, 28.49], [-3.22, 2.6, 28.57], [-13.97, -0.76, 28.36], [-13.87, -2.87, 27.71], [-12.87, 0.28, 7.99], [-13.06, 2.39, 7.31], [-10.97, -0.59, 7.25], [-10.73, -2.85, 7.93], [-7.78, -0.8, 9.22], [-14.34, -3.11, 9.26], [-16.59, -0.04, 9.25], [-12.21, -3.96, 9.45], [-13.15, -0.06, 11.13], [-13.25, 2.45, 11.18], [-10.86, -0.77, 11.24], [-11.06, -3.06, 11.23], [-16.55, 0.07, 13.14], [-11.97, -3.9, 13.18], [-7.75, -0.66, 13.24], [-14.25, -3.16, 13.27], [-11.05, -0.79, 14.94], [-10.98, -3.07, 15.05], [-15.4, -6.19, 15.08], [-13.25, 2.34, 15.2], [-9.84, -0.04, 16.87], [-12.16, -3.79, 16.9], [-7.55, -0.77, 16.96], [-7.75, -3.05, 17.0], [-13.25, 0.07, 18.87], [-13.05, 2.35, 18.91], [-11.05, -0.66, 18.97], [-10.95, -3.16, 19.0], [-7.75, -0.79, 20.67], [-14.28, -3.07, 20.79], [-16.48, 0.06, 20.82], [-12.17, -3.91, 20.93], [-13.14, -0.04, 22.6], [-13.25, 2.46, 22.63], [-10.85, -0.77, 22.69], [-11.05, -3.05, 22.73], [-16.64, 0.05, 24.68], [-11.99, -3.92, 24.62], [-7.74, -0.68, 24.68], [-14.27, -3.18, 24.74], [-11.02, -0.76, 26.33], [-10.99, -3.01, 26.46], [-4.35, 6.19, 26.69], [-13.3, 2.29, 26.55], [-9.95, 0.16, 28.29], [-11.92, -3.68, 28.47], [-7.74, -0.79, 28.57], [-7.46, -2.84, 27.81], [-10.47, 3.17, 48.75], [-11.04, -3.08, 48.15], [-15.4, 0.3, 48.71], [-11.08, -0.21, 48.71], [-8.29, 0.05, 46.51], [-13.24, 0.05, 46.53], [-13.34, -2.96, 46.3], [-8.75, -3.18, 46.3], [-10.47, 3.17, 44.14], [-11.04, -3.08, 44.14], [-15.42, 0.18, 44.14], [-11.05, -0.08, 44.14], [-8.28, 0.05, 41.94], [-13.24, 0.05, 41.94], [-13.23, -2.95, 41.94], [-8.86, -3.2, 41.94], [-10.47, 3.17, 39.74], [-11.04, -3.08, 39.74], [-15.42, 0.18, 39.74], [-11.05, -0.08, 39.74], [-8.28, 0.05, 37.53], [-13.24, 0.05, 37.53], [-13.23, -2.95, 37.53], [-8.86, -3.2, 37.53], [-10.35, 3.18, 35.23], [-11.04, -3.03, 35.34], [-15.36, 0.18, 35.35], [-11.07, -0.02, 35.23], [-8.16, 0.09, 32.8], [-13.3, 0.05, 33.03], [-13.29, -2.94, 33.14], [-8.91, -3.17, 33.02], [-15.89, -3.09, 30.18], [-11.22, -3.21, 31.04], [-15.95, 0.06, 31.39], [-11.07, -0.19, 30.89], [-16.01, -3.08, 48.75], [-5.51, 3.17, 48.15], [-5.48, 0.3, 48.71], [-1.16, -0.21, 48.71], [-18.2, 0.05, 46.51], [-3.32, 0.05, 46.53], [-7.81, 3.29, 46.3], [-3.22, 3.06, 46.3], [-16.01, -3.08, 44.14], [-5.51, 3.17, 44.14], [-5.5, 0.18, 44.14], [-1.13, -0.08, 44.14], [-18.2, 0.05, 41.94], [-3.32, 0.05, 41.94], [-7.7, 3.3, 41.94], [-3.32, 3.05, 41.94], [-16.01, -3.08, 39.74], [-5.51, 3.17, 39.74], [-5.5, 0.18, 39.74], [-1.13, -0.08, 39.74], [-18.2, 0.05, 37.53], [-3.32, 0.05, 37.53], [-7.7, 3.3, 37.53], [-3.32, 3.05, 37.53], [-16.03, -3.08, 35.28], [-5.48, 3.16, 35.25], [-5.48, 0.15, 35.24], [-1.14, -0.07, 35.52], [-18.25, 0.1, 33.68], [-3.09, 0.13, 33.14], [-7.44, 3.33, 32.79], [-3.22, 3.17, 33.13], [-10.51, 3.38, 31.01], [-5.02, 3.64, 30.74], [-5.14, 0.4, 30.81], [-0.72, 0.26, 31.48]], "relaxed_positions_A": [[-6.26, 0.28, 7.99], [-6.45, 2.39, 7.31], [-4.36, -0.59, 7.25], [-8.5, 3.4, 7.93], [-5.55, 5.45, 9.22], [-7.73, -3.11, 9.26], [-9.97, -0.04, 9.25], [-9.98, 2.29, 9.45], [-6.54, -0.06, 11.13], [-6.63, 2.45, 11.18], [-4.25, -0.77, 11.24], [-8.84, 3.19, 11.23], [-9.94, 0.07, 13.14], [-9.74, 2.35, 13.18], [-5.52, 5.59, 13.24], [-12.03, 3.09, 13.27], [-4.44, -0.79, 14.94], [-8.75, 3.18, 15.05], [-13.17, 0.06, 15.08], [-6.64, 2.34, 15.2], [-3.22, -0.04, 16.87], [-9.94, 2.46, 16.9], [-5.32, 5.48, 16.96], [-5.52, 3.2, 17.0], [-6.64, 0.07, 18.87], [-6.44, 2.35, 18.91], [-4.44, -0.66, 18.97], [-8.72, 3.09, 19.0], [-5.52, 5.46, 20.67], [-7.67, -3.07, 20.79], [-9.87, 0.06, 20.82], [-9.94, 2.34, 20.93], [-6.53, -0.04, 22.6], [-6.63, 2.46, 22.63], [-4.24, -0.77, 22.69], [-8.83, 3.2, 22.73], [-9.88, 0.12, 24.55], [-9.72, 2.38, 24.61], [-5.51, 5.57, 24.73], [-12.0, 3.08, 24.7], [-4.43, -0.66, 26.51], [-8.74, 3.33, 26.46], [-13.14, 0.03, 26.41], [-6.75, 2.2, 26.5], [-3.4, 0.11, 28.61], [-9.81, 2.57, 28.31], [-5.58, 5.18, 28.4], [-5.16, 3.1, 27.71], [-15.1, -5.97, 7.99], [-15.29, -3.86, 7.31], [-17.59, -0.59, 7.25], [-17.34, -2.85, 7.93], [-14.39, -0.8, 9.22], [-5.5, 3.14, 9.26], [-3.36, -0.04, 9.25], [-3.37, 2.29, 9.45], [-19.76, -0.06, 11.13], [-15.47, -3.8, 11.18], [-17.47, -0.77, 11.24], [-17.68, -3.06, 11.23], [-3.33, 0.07, 13.14], [-3.13, 2.35, 13.18], [-14.36, -0.66, 13.24], [-5.42, 3.09, 13.27], [-17.67, -0.79, 14.94], [-17.59, -3.07, 15.05], [-6.56, 0.06, 15.08], [-15.47, -3.91, 15.2], [-16.45, -0.04, 16.87], [-3.33, 2.46, 16.9], [-14.16, -0.77, 16.96], [-14.36, -3.05, 17.0], [-15.47, -6.18, 18.87], [-15.27, -3.9, 18.91], [-17.66, -0.66, 18.97], [-17.56, -3.16, 19.0], [-14.36, -0.79, 20.67], [-5.45, 3.18, 20.79], [-3.25, 0.06, 20.82], [-3.33, 2.34, 20.93], [-19.75, -0.04, 22.6], [-15.47, -3.79, 22.63], [-17.47, -0.77, 22.69], [-17.67, -3.05, 22.73], [-3.31, 0.09, 24.64], [-3.06, 2.38, 24.69], [-14.42, -0.69, 24.66], [-5.38, 3.06, 24.71], [-17.62, -0.7, 26.62], [-17.62, -2.98, 26.62], [-6.64, -0.12, 26.7], [-15.51, -3.98, 26.7], [-16.19, 0.14, 28.46], [-3.21, 2.62, 28.62], [-13.97, -0.76, 28.34], [-13.86, -2.86, 27.71], [-12.87, 0.28, 7.99], [-13.06, 2.39, 7.31], [-10.97, -0.59, 7.25], [-10.73, -2.85, 7.93], [-7.78, -0.8, 9.22], [-14.34, -3.11, 9.26], [-16.59, -0.04, 9.25], [-12.21, -3.96, 9.45], [-13.15, -0.06, 11.13], [-13.25, 2.45, 11.18], [-10.86, -0.77, 11.24], [-11.06, -3.06, 11.23], [-16.55, 0.07, 13.14], [-11.97, -3.9, 13.18], [-7.75, -0.66, 13.24], [-14.25, -3.16, 13.27], [-11.05, -0.79, 14.94], [-10.98, -3.07, 15.05], [-15.4, -6.19, 15.08], [-13.25, 2.34, 15.2], [-9.84, -0.04, 16.87], [-12.16, -3.79, 16.9], [-7.55, -0.77, 16.96], [-7.75, -3.05, 17.0], [-13.25, 0.07, 18.87], [-13.05, 2.35, 18.91], [-11.05, -0.66, 18.97], [-10.95, -3.16, 19.0], [-7.75, -0.79, 20.67], [-14.28, -3.07, 20.79], [-16.48, 0.06, 20.82], [-12.17, -3.91, 20.93], [-13.14, -0.04, 22.6], [-13.25, 2.46, 22.63], [-10.85, -0.77, 22.69], [-11.05, -3.05, 22.73], [-16.62, 0.05, 24.68], [-11.98, -3.92, 24.63], [-7.73, -0.68, 24.69], [-14.27, -3.19, 24.75], [-11.01, -0.74, 26.32], [-11.0, -2.99, 26.47], [-4.36, 6.19, 26.71], [-13.3, 2.31, 26.57], [-9.93, 0.17, 28.28], [-11.92, -3.65, 28.49], [-7.73, -0.79, 28.58], [-7.42, -2.83, 27.81], [-10.47, 3.16, 48.66], [-11.04, -3.09, 48.06], [-15.39, 0.29, 48.63], [-11.07, -0.23, 48.63], [-8.28, 0.04, 46.42], [-13.23, 0.03, 46.44], [-13.33, -2.98, 46.22], [-8.74, -3.2, 46.22], [-10.47, 3.16, 44.06], [-11.04, -3.09, 44.05], [-15.42, 0.16, 44.06], [-11.04, -0.09, 44.06], [-8.27, 0.03, 41.85], [-13.23, 0.03, 41.85], [-13.22, -2.96, 41.85], [-8.85, -3.22, 41.85], [-10.47, 3.16, 39.65], [-11.04, -3.09, 39.65], [-15.42, 0.16, 39.65], [-11.04, -0.09, 39.65], [-8.27, 0.03, 37.45], [-13.23, 0.03, 37.45], [-13.22, -2.96, 37.45], [-8.85, -3.22, 37.45], [-10.35, 3.17, 35.18], [-11.04, -3.05, 35.31], [-15.34, 0.18, 35.31], [-11.08, -0.05, 35.19], [-8.18, 0.09, 32.75], [-13.3, 0.04, 33.05], [-13.3, -2.93, 33.13], [-8.94, -3.21, 33.01], [-15.87, -3.1, 30.18], [-11.25, -3.21, 31.07], [-15.93, 0.06, 31.36], [-11.12, -0.22, 30.87], [-16.0, -3.09, 48.66], [-5.5, 3.16, 48.06], [-5.47, 0.29, 48.63], [-1.15, -0.23, 48.63], [-18.2, 0.04, 46.42], [-3.31, 0.03, 46.44], [-7.8, 3.27, 46.22], [-3.21, 3.05, 46.22], [-16.0, -3.09, 44.06], [-5.5, 3.16, 44.05], [-5.5, 0.16, 44.06], [-1.12, -0.09, 44.06], [-18.19, 0.03, 41.85], [-3.31, 0.03, 41.85], [-7.69, 3.29, 41.85], [-3.32, 3.03, 41.85], [-16.0, -3.09, 39.65], [-5.5, 3.16, 39.65], [-5.5, 0.16, 39.65], [-1.12, -0.09, 39.65], [-18.19, 0.03, 37.45], [-3.31, 0.03, 37.45], [-7.69, 3.29, 37.45], [-3.32, 3.03, 37.45], [-16.02, -3.09, 35.23], [-5.47, 3.15, 35.21], [-5.44, 0.15, 35.17], [-1.14, -0.1, 35.47], [-18.23, 0.1, 33.67], [-3.07, 0.13, 33.1], [-7.41, 3.34, 32.76], [-3.21, 3.15, 33.11], [-10.53, 3.38, 31.04], [-5.01, 3.64, 30.74], [-5.13, 0.4, 30.82], [-0.71, 0.24, 31.47]], "largest_force_eV_per_A": 0.011}, "notes_on_the_results": {"warnings": ["r²SCAN all but closes Cu₂SnS₃'s gap, so its edges are less sure."]}, "run_times": ["structure search with the learned potential PET-MAD and D3 (216 atoms): 761 s on 16 vCPUs (AMD EPYC).", "r²SCAN+rVV10 potentials and edges of a bulk crystal in our DFT code, 2 runs (4 to 12 atoms): 7 to 27 s each on 16 vCPUs (AMD EPYC, Intel Xeon).", "HSE06 band edges of a bulk crystal in our DFT code (12 atoms): 27 s on 16 vCPUs (AMD EPYC).", "HSE06 band edges of a bulk crystal in our DFT code (4 atoms): 27 s on 16 vCPUs (AMD EPYC).", "r²SCAN+rVV10 relaxation of a slab in our DFT code, 5 runs (72 to 216 atoms): 172 to 1,312 s each on 16 vCPUs (Intel Xeon).", "r²SCAN+rVV10 single point of a slab in our DFT code, 2 runs (216 atoms): 382 to 453 s each on 60 vCPUs (Intel Xeon).", "r²SCAN+rVV10 single point of a slab in our DFT code, 3 runs (72 to 144 atoms): 120 to 286 s each on 16 vCPUs (Intel Xeon)."]}